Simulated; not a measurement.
{"material": "P31c Si₃N₄(10-10) on F-43m ScAuSn(110)", "family": "junctions of semiconductors and insulators", "design": {"substrate": "ScAuSn", "film": "Si3N4 P31c", "fit": 1}, "method": "One abrupt interface between two stoichiometric slabs in vacuum, at 0 K, with the film strained to the substrate. Indices are on the axes of each space group's standard setting. Each crystal was relaxed beforehand in r²SCAN+rVV10 in VASP. The learned potential PET-MAD ranked its faces and endings, and with D3 chose the arrangement, and but for magnetic metals and some other magnets set the film's thinning and inner displacements and each slab's far face, which DFT holds as they are. r²SCAN+rVV10 in our DFT code (PAW, 480 eV, dipole correction) relaxed up to 6 Å on each side of the interface, and the same atoms of each slab alone, for up to three pairs of endings. The values are those of the pair with the highest work of separation less the cost of its two cuts, which is the potential's less what the bare slabs gain in DFT. Band edges are those of the unstrained bulk crystals in HSE06, plus any spin–orbit shift from r²SCAN in VASP, lined up by the atoms' potentials in each slab's middle, and followed to the interface along any field there.", "check_against_measurements": {"summary": "The valence offsets were compared with published measurements on 103 pairs, whatever face was measured, and the conduction offsets on 40, many of them derived from measured gaps. They were 0.91 and 0.93 eV off (root mean square). Half of the valence offsets were within 0.38 eV, but 19 missed by over 1 eV, and the worst by 3.9 eV. Sorted afterwards, those with a face that is said to be made neutral by a partly filled plane, or with a warning of a field, did no better than predicting no change, and those with a gap of over 6 eV were about 1.2 eV off. The work and the dipole are unchecked. About a fifth of the library was added after this comparison: most of its magnets, ordered alloys and semimetals, every crystal of over 24 atoms, and those with Pr, Nd or a noble gas.", "properties": {"valence offset": {"bar": "missed, with a mean error in a change of 0.92 eV, against a bar of 0.35 and 1.76 for predicting no change", "least_change_taken_as_resolved": "0.95 eV"}, "conduction offset": {"bar": "missed, with a mean error in a change of 0.70 eV, against a bar of 0.35 and 1.42 for predicting no change", "least_change_taken_as_resolved": "0.95 eV"}}}, "known_limit": "Our DFT code often warns that a k-mesh, which is shifted off Γ, lacks the crystal's symmetry. For 107 bulk crystals with that warning, the HSE06 gaps were within 0.1 eV of VASP's. Its effect on the slabs is untested.", "warnings": ["Only those faces of Si₃N₄ that have small cells were tried, so it may have one of lower energy.", "Nothing tests how far the two crystals would react in time, or whether this interface could be grown. Other faces, endings or oxygen contents can give very different values."], "caution": "Some of these results are doubtful; see the notes after them.", "substrate": {"formula": "ScAuSn", "space_group": "F-43m", "lattice_lengths_A": [6.45, 6.45, 6.45], "face": "(110)", "cells_in_the_ending": 1, "outer_planes_before_relaxing": "ScAuSn, ScAuSn at 2.3 Å", "on_the_relaxed_bare_face": "each element's outermost atom lies at a depth of 0.0 Å for Sn, 0.3 Å for Sc and 0.3 Å for Au", "hse06_gap_eV": 0.16, "r2scan_rvv10_gap_without_spin_orbit_coupling_eV": 0.22, "spin_orbit_coupling_included": true, "bare_ionisation_energy_eV": 4.15, "bare_electron_affinity_eV": 3.99}, "film": {"formula": "Si3N4", "space_group": "P31c", "lattice_lengths_A": [7.744, 7.744, 5.614], "face": "(10-10)", "cells_in_the_ending": 1, "outer_planes_before_relaxing": "Si, SiN at 0.7 Å, N₄ at 1.2 Å, Si at 1.7 Å (the cut goes through a plane of Si₂, and leaves it partly filled, with Si)", "on_the_relaxed_bare_face": "each element's outermost atom lies at a depth of 0.0 Å for Si and 0.2 Å for N", "note": "The lattice lengths are the unstrained crystal's, and the bare levels the strained film's.", "hse06_gap_eV": 6.14, "r2scan_rvv10_gap_without_spin_orbit_coupling_eV": 5.31, "spin_orbit_coupling_included": false, "bare_ionisation_energy_eV": 6.7, "bare_electron_affinity_eV": 0.55}, "fit": "2 cells of Si₃N₄(10-10) on 3 of ScAuSn(110), with [1-210] along [1-1-2], in 88.2 Å² and 258 atoms; the film is strained by +2.0% and −0.5% in the plane and −0.5% along its normal", "values": {"valence_offset_eV": -2.58, "conduction_offset_eV": 3.41, "work_of_separation_J_per_m2": 1.96, "shortest_distance_across_A": 2.0, "interface_dipole_eV": -0.03, "alignment": "straddling (type I), with the lower conduction edge in ScAuSn and the higher valence edge in ScAuSn"}, "standard_errors": {}, "definitions": {"valence_offset_eV": "The film's valence edge less the substrate's.", "conduction_offset_eV": "The film's conduction edge less the substrate's.", "work_of_separation_J_per_m2": "The energy to part the interface into two relaxed slabs, with the film still strained.", "shortest_distance_across_A": "The shortest distance between an atom of the substrate and one of the film.", "interface_dipole_eV": "How far joining raises the film's levels against the substrate's, from where a common vacuum level puts them."}, "search": ["the learned potential PET-MAD, with D3's dispersion, relaxed 64 placings of 2 pairs of endings, and has a work of separation of 2.04 J/m² for this one", "ScAuSn ends, before relaxing and in one cell of its face, in ScAuSn, ScAuSn at 2.3 Å", "Si₃N₄ ends, before relaxing and in one cell of its face, in Si, SiN at 0.7 Å, N₄ at 1.2 Å, Si at 1.7 Å (the cut goes through a plane of Si₂, and leaves it partly filled, with Si)"], "other_endings": ["in the same DFT with Si₃N₄ ending in N₂, Si₂N at 0.5 Å, Si at 1.1 Å, Si at 1.7 Å (the cut goes through a plane of N₄, and leaves it partly filled, with N₂), which ranks 0.28 J/m² behind: valence offset −2.32 eV, conduction offset +3.67 eV, dipole +2.00 eV and work of separation 2.14 J/m², with a bare ionisation energy of 8.47 eV for Si₃N₄ and N–Sc nearest across (its joined cell's furthest atom, of Sn, moved 1.95 Å; less sure, for next to no gap in the joined cell, states deep in a bare slab's gap, a rearranged joined cell, a rearranged bare slab and the start of a reaction or of mixing)"], "bonding": "shortest distance across 2.00 Å (N–Sc, the film's atom first); contacts within 1.17 times their covalent radii and 0.7 Å of both atoms' shortest: N–Sc 4.5 per nm² at 2.00–2.57 Å, N–Sn 1.1 per nm² at 2.27 Å, Si–Au 1.1 per nm² at 2.41 Å, Si–Sn 2.3 per nm² at 2.55–2.72 Å, Si–Sc 2.3 per nm² at 2.79–3.07 Å", "structure": {"cell_A": [[4.561, 6.45, 0.0], [-9.121, 6.45, 0.0], [0.0, 0.0, 56.0]], "symbols": "Sc Au Sn Sc Au Sn Sc Au Sn Sc Au Sn Sc Au Sn Sc Au Sn Sc Au Sn Sc Au Sn Sc Au Sn Sc Au Sn Sc Au Sn Sc Au Sn Sc Au Sn Sc Au Sn Sc Au Sn Sc Au Sn Sc Au Sn Sc Au Sn Sc Au Sn Sc Au Sn Sc Au Sn Sc Au Sn Sc Au Sn Sc Au Sn Sc Au Sn Sc Au Sn Sc Au Sn Sc Au Sn Sc Au Sn Sc Au Sn Si Si N N N N N Si Si Si Si N N N N N N Si Si Si Si N N N N N Si Si Si Si N N N N N Si Si Si Si N N N N N N Si Si Si Si N N N N N Si Si Si Si N N N N N Si Si Si Si N N N N N N Si Si Si Si N N N N N Si Si Si Si N N N N N Si Si Si Si N N N N N N Si Si Si Si N N N N N Si Si Si Si N N N N N Si Si Si Si N N N N N N Si Si Si Si N N N N N Si Si Si Si N N N N N Si Si Si Si N N N N N N Si Si Si Si N N N N N Si Si", "substrate_atoms": 90, "positions_from_the_learned_potential_A": [[-2.28, 9.73, 7.35], [-4.56, 11.41, 7.3], [-2.29, 6.58, 7.02], [-4.56, 6.45, 9.51], [-2.28, 8.03, 9.54], [-4.56, 9.65, 9.52], [-2.28, 9.67, 11.81], [-4.56, 11.29, 11.81], [-2.28, 6.45, 11.81], [-0.0, 6.45, 14.09], [-2.28, 8.06, 14.09], [-4.56, 9.67, 14.09], [-2.28, 9.67, 16.37], [-4.56, 4.84, 16.37], [-2.28, 6.45, 16.37], [-4.56, 6.45, 18.65], [-2.28, 8.06, 18.65], [-0.0, 9.67, 18.65], [-2.28, 9.67, 20.93], [-4.56, 11.29, 20.93], [-2.28, 6.45, 20.93], [-4.56, 6.45, 23.21], [-2.28, 8.06, 23.21], [-4.56, 9.67, 23.21], [-2.24, 9.7, 25.49], [-4.57, 11.3, 25.4], [-2.32, 6.45, 25.51], [-4.75, 6.19, 28.02], [-2.47, 8.04, 27.69], [-4.62, 9.77, 27.62], [2.28, 3.28, 7.35], [-0.0, 4.96, 7.3], [-6.85, 6.58, 7.02], [0.0, 0.0, 9.51], [-6.84, 8.03, 9.54], [-0.0, 3.2, 9.52], [2.28, 3.22, 11.81], [0.0, 4.84, 11.81], [-6.84, 6.45, 11.81], [-4.56, 6.45, 14.09], [-6.84, 8.06, 14.09], [0.0, 3.22, 14.09], [2.28, 3.22, 16.37], [-4.56, 11.29, 16.37], [-6.84, 6.45, 16.37], [0.0, 0.0, 18.65], [-6.84, 8.06, 18.65], [-4.56, 9.67, 18.65], [2.28, 3.22, 20.93], [0.0, 4.84, 20.93], [-6.84, 6.45, 20.93], [0.0, 0.0, 23.21], [-6.84, 8.06, 23.21], [0.0, 3.22, 23.21], [2.27, 3.27, 25.43], [0.01, 4.9, 25.44], [-6.89, 6.39, 25.54], [0.62, 0.9, 29.73], [-6.79, 8.09, 27.62], [0.03, 3.26, 27.65], [-2.28, 3.28, 7.35], [-4.56, 4.96, 7.3], [2.28, 6.58, 7.02], [0.0, 6.45, 9.51], [2.28, 8.03, 9.54], [-0.0, 9.65, 9.52], [-2.28, 3.22, 11.81], [-4.56, 4.84, 11.81], [2.28, 6.45, 11.81], [4.56, 6.45, 14.09], [-2.28, 1.61, 14.09], [-4.56, 3.22, 14.09], [-2.28, 3.22, 16.37], [-0.0, 4.84, 16.37], [2.28, 6.45, 16.37], [0.0, 6.45, 18.65], [-2.28, 1.61, 18.65], [-0.0, 3.22, 18.65], [-2.28, 3.22, 20.93], [-4.56, 4.84, 20.93], [2.28, 6.45, 20.93], [0.0, 6.45, 23.21], [2.28, 8.06, 23.21], [-4.56, 3.22, 23.21], [-2.31, 3.25, 25.51], [-4.57, 4.85, 25.52], [2.34, 6.47, 25.58], [-0.06, 6.43, 27.75], [-2.39, 1.76, 27.72], [-0.13, 9.57, 28.47], [-1.17, 6.09, 48.98], [-2.62, 9.09, 48.34], [-4.22, 8.62, 48.84], [-1.72, 7.55, 48.51], [-2.09, 10.56, 48.7], [-6.57, 7.91, 48.51], [-4.59, 5.77, 48.15], [-5.01, 7.34, 47.89], [-3.29, 5.0, 47.38], [-1.64, 7.43, 46.7], [-5.75, 4.62, 47.42], [-4.28, 3.77, 46.72], [-2.45, 8.89, 46.54], [-4.86, 7.73, 46.22], [-2.53, 6.06, 46.21], [-4.58, 10.59, 46.21], [-6.57, 5.51, 46.1], [0.81, 8.86, 45.79], [-3.91, 9.07, 45.7], [-5.62, 6.62, 45.16], [-2.73, 5.83, 44.54], [-6.72, 7.49, 44.13], [-4.42, 5.91, 44.15], [0.42, 8.85, 44.06], [-3.92, 9.19, 43.98], [-1.94, 7.12, 43.67], [-0.24, 7.36, 43.42], [-3.09, 3.33, 43.04], [-3.09, 8.16, 42.85], [-4.8, 5.75, 42.48], [-6.5, 5.51, 42.22], [-3.92, 4.35, 41.91], [-4.14, 7.23, 41.83], [-4.39, 10.75, 41.73], [-2.15, 9.1, 41.71], [-2.71, 10.68, 41.31], [-1.03, 8.23, 40.72], [-3.86, 4.22, 40.18], [-3.74, 7.22, 40.15], [-2.01, 7.01, 39.92], [-4.52, 5.73, 39.63], [-2.53, 10.94, 39.61], [-0.25, 9.33, 39.61], [-6.8, 7.34, 39.59], [-4.29, 8.63, 39.3], [-1.46, 5.6, 39.07], [-6.14, 5.83, 39.04], [-3.31, 9.84, 38.51], [-0.43, 9.07, 37.91], [-4.44, 10.71, 37.51], [-2.11, 9.15, 37.49], [-1.86, 5.62, 37.38], [-6.2, 5.96, 37.31], [-4.22, 3.9, 37.0], [-2.52, 4.14, 36.74], [-0.81, 6.55, 36.37], [-5.37, 4.94, 36.18], [-2.52, 8.98, 35.8], [-4.22, 8.74, 35.54], [-1.61, 7.59, 35.23], [-1.82, 10.45, 35.12], [-6.68, 7.51, 35.06], [-4.44, 5.88, 35.07], [-5.0, 7.45, 34.64], [-3.32, 5.03, 34.07], [-1.6, 7.45, 33.51], [-1.42, 10.45, 33.41], [-4.26, 3.89, 33.11], [-2.24, 8.96, 32.96], [-4.83, 7.72, 32.94], [-2.59, 6.13, 33.0], [-4.48, 10.63, 33.0], [-6.54, 5.4, 32.49], [-3.42, 3.02, 31.85], [-3.88, 9.09, 32.46], [-5.61, 6.69, 31.71], [-2.79, 5.78, 31.31], [-6.79, 7.57, 30.85], [-4.31, 6.32, 30.57], [0.2, 8.87, 30.56], [-3.98, 9.19, 30.74], [-1.93, 7.01, 30.49], [-0.35, 7.37, 30.96], [-3.37, 7.81, 29.91], [-5.73, 9.31, 48.98], [1.94, 5.86, 48.34], [0.35, 5.39, 48.84], [2.84, 4.33, 48.51], [2.47, 7.33, 48.7], [-2.01, 4.69, 48.51], [-0.03, 2.55, 48.15], [-0.45, 4.11, 47.89], [-7.85, 8.23, 47.38], [2.92, 4.21, 46.7], [-1.19, 1.4, 47.42], [0.28, 0.55, 46.72], [2.11, 5.67, 46.54], [-0.3, 4.51, 46.22], [-7.1, 9.29, 46.21], [-0.02, 7.36, 46.21], [-2.01, 2.29, 46.1], [-3.75, 12.09, 45.79], [0.65, 5.84, 45.7], [-1.06, 3.4, 45.16], [1.83, 2.6, 44.54], [-2.15, 4.27, 44.13], [0.15, 2.68, 44.15], [-4.14, 12.07, 44.06], [0.65, 5.96, 43.98], [2.62, 3.9, 43.67], [-4.8, 10.59, 43.42], [-7.65, 6.55, 43.04], [1.47, 4.94, 42.85], [-0.24, 2.53, 42.48], [-1.94, 2.29, 42.22], [0.64, 1.13, 41.91], [0.42, 4.01, 41.83], [0.17, 7.53, 41.73], [2.41, 5.87, 41.71], [1.85, 7.45, 41.31], [3.53, 5.0, 40.72], [-8.42, 7.44, 40.18], [0.82, 3.99, 40.15], [2.55, 3.79, 39.92], [0.04, 2.51, 39.63], [2.03, 7.72, 39.61], [4.31, 6.1, 39.61], [-2.24, 4.12, 39.59], [0.27, 5.4, 39.3], [-6.02, 8.83, 39.07], [-1.58, 2.61, 39.04], [1.25, 6.62, 38.51], [-4.99, 12.29, 37.91], [0.12, 7.48, 37.51], [2.45, 5.92, 37.49], [-6.42, 8.85, 37.38], [-1.64, 2.74, 37.31], [0.34, 0.67, 37.0], [-7.08, 7.36, 36.74], [-5.37, 9.78, 36.37], [-0.81, 1.71, 36.18], [2.04, 5.75, 35.8], [0.34, 5.51, 35.54], [2.94, 4.37, 35.27], [2.7, 7.24, 35.14], [-2.12, 4.29, 35.06], [0.13, 2.64, 35.05], [-0.44, 4.22, 34.67], [1.26, 1.78, 34.05], [-6.09, 10.71, 33.57], [3.09, 7.25, 33.44], [0.28, 0.61, 33.18], [2.33, 5.74, 33.0], [-0.22, 4.44, 32.99], [-7.04, 9.37, 33.03], [-0.09, 7.25, 32.7], [-1.97, 2.15, 32.46], [-3.73, 12.07, 32.31], [0.73, 5.76, 32.44], [-0.97, 3.41, 31.82], [-7.16, 9.13, 31.36], [-2.33, 4.18, 31.08], [0.31, 2.96, 30.74], [-4.26, 12.05, 30.66], [0.58, 5.89, 30.66], [2.59, 3.95, 30.39], [-4.83, 10.57, 30.04], [1.01, 4.43, 29.84]], "relaxed_positions_A": [[-2.28, 9.73, 7.35], [-4.56, 11.41, 7.3], [-2.29, 6.58, 7.02], [-4.56, 6.45, 9.51], [-2.28, 8.03, 9.54], [-4.56, 9.65, 9.52], [-2.28, 9.67, 11.81], [-4.56, 11.29, 11.81], [-2.28, 6.45, 11.81], [0.0, 6.45, 14.09], [-2.28, 8.06, 14.09], [-4.56, 9.67, 14.09], [-2.28, 9.67, 16.37], [-4.56, 4.84, 16.37], [-2.28, 6.45, 16.37], [-4.56, 6.45, 18.65], [-2.28, 8.06, 18.65], [0.0, 9.67, 18.65], [-2.28, 9.67, 20.93], [-4.56, 11.29, 20.93], [-2.28, 6.45, 20.93], [-4.56, 6.45, 23.21], [-2.28, 8.06, 23.21], [-4.56, 9.67, 23.21], [-2.28, 9.7, 25.48], [-4.58, 11.31, 25.36], [-2.32, 6.45, 25.5], [-4.68, 6.2, 28.03], [-2.42, 8.06, 27.67], [-4.58, 9.8, 27.57], [2.28, 3.28, 7.35], [-0.0, 4.96, 7.3], [-6.85, 6.58, 7.02], [0.0, 0.0, 9.51], [-6.84, 8.03, 9.54], [-0.0, 3.2, 9.52], [2.28, 3.22, 11.81], [0.0, 4.84, 11.81], [-6.84, 6.45, 11.81], [-4.56, 6.45, 14.09], [-6.84, 8.06, 14.09], [0.0, 3.22, 14.09], [2.28, 3.22, 16.37], [-4.56, 11.29, 16.37], [-6.84, 6.45, 16.37], [0.0, 0.0, 18.65], [-6.84, 8.06, 18.65], [-4.56, 9.67, 18.65], [2.28, 3.22, 20.93], [0.0, 4.84, 20.93], [-6.84, 6.45, 20.93], [0.0, 0.0, 23.21], [-6.84, 8.06, 23.21], [0.0, 3.22, 23.21], [2.29, 3.26, 25.45], [-0.01, 4.88, 25.45], [-6.92, 6.38, 25.59], [0.61, 0.89, 29.7], [-6.74, 8.1, 27.65], [0.03, 3.2, 27.62], [-2.28, 3.28, 7.35], [-4.56, 4.96, 7.3], [2.28, 6.58, 7.02], [0.0, 6.45, 9.51], [2.28, 8.03, 9.54], [-0.0, 9.65, 9.52], [-2.28, 3.22, 11.81], [-4.56, 4.84, 11.81], [2.28, 6.45, 11.81], [4.56, 6.45, 14.09], [-2.28, 1.61, 14.09], [-4.56, 3.22, 14.09], [-2.28, 3.22, 16.37], [0.0, 4.84, 16.37], [2.28, 6.45, 16.37], [0.0, 6.45, 18.65], [-2.28, 1.61, 18.65], [0.0, 3.22, 18.65], [-2.28, 3.22, 20.93], [-4.56, 4.84, 20.93], [2.28, 6.45, 20.93], [0.0, 6.45, 23.21], [2.28, 8.06, 23.21], [-4.56, 3.22, 23.21], [-2.31, 3.25, 25.5], [-4.59, 4.87, 25.51], [2.33, 6.45, 25.57], [-0.08, 6.46, 27.75], [-2.4, 1.76, 27.7], [-0.13, 9.56, 28.41], [-1.16, 6.09, 48.99], [-2.61, 9.09, 48.35], [-4.2, 8.62, 48.84], [-1.7, 7.55, 48.52], [-2.08, 10.56, 48.7], [-6.56, 7.92, 48.51], [-4.58, 5.78, 48.15], [-5.0, 7.34, 47.9], [-3.27, 5.01, 47.38], [-1.62, 7.43, 46.7], [-5.73, 4.63, 47.42], [-4.27, 3.77, 46.73], [-2.44, 8.9, 46.55], [-4.85, 7.74, 46.23], [-2.52, 6.07, 46.22], [-4.57, 10.59, 46.21], [-6.56, 5.52, 46.1], [0.82, 8.87, 45.8], [-3.9, 9.07, 45.7], [-5.61, 6.63, 45.16], [-2.72, 5.83, 44.54], [-6.7, 7.49, 44.14], [-4.4, 5.91, 44.15], [0.43, 8.85, 44.06], [-3.9, 9.19, 43.98], [-1.93, 7.13, 43.68], [-0.22, 7.37, 43.42], [-3.07, 3.33, 43.04], [-3.07, 8.17, 42.85], [-4.78, 5.76, 42.48], [-6.49, 5.52, 42.22], [-3.91, 4.35, 41.91], [-4.13, 7.23, 41.83], [-4.38, 10.76, 41.74], [-2.14, 9.1, 41.71], [-2.69, 10.68, 41.32], [-1.01, 8.23, 40.72], [-3.84, 4.22, 40.18], [-3.72, 7.22, 40.15], [-2.0, 7.02, 39.92], [-4.51, 5.73, 39.64], [-2.52, 10.94, 39.61], [-0.24, 9.33, 39.61], [-6.79, 7.35, 39.59], [-4.28, 8.63, 39.3], [-1.45, 5.6, 39.07], [-6.12, 5.83, 39.04], [-3.3, 9.84, 38.51], [-0.42, 9.07, 37.91], [-4.42, 10.71, 37.51], [-2.1, 9.15, 37.49], [-1.85, 5.63, 37.39], [-6.18, 5.97, 37.31], [-4.21, 3.9, 37.0], [-2.5, 4.14, 36.75], [-0.79, 6.56, 36.37], [-5.35, 4.94, 36.18], [-2.5, 8.98, 35.81], [-4.21, 8.74, 35.55], [-1.6, 7.59, 35.24], [-1.8, 10.44, 35.12], [-6.67, 7.52, 35.07], [-4.43, 5.89, 35.07], [-4.99, 7.45, 34.63], [-3.31, 5.03, 34.07], [-1.59, 7.46, 33.51], [-1.42, 10.46, 33.41], [-4.25, 3.9, 33.11], [-2.24, 8.97, 32.96], [-4.83, 7.72, 32.93], [-2.58, 6.14, 33.01], [-4.47, 10.63, 32.98], [-6.54, 5.4, 32.49], [-3.4, 3.02, 31.84], [-3.87, 9.09, 32.44], [-5.6, 6.69, 31.7], [-2.77, 5.79, 31.32], [-6.77, 7.58, 30.81], [-4.3, 6.3, 30.57], [0.22, 8.9, 30.55], [-3.96, 9.18, 30.72], [-1.91, 7.03, 30.53], [-0.33, 7.39, 30.96], [-3.34, 7.8, 29.88], [-5.72, 9.31, 48.99], [1.95, 5.87, 48.35], [0.36, 5.4, 48.84], [2.86, 4.33, 48.52], [2.48, 7.34, 48.7], [-2.0, 4.69, 48.51], [-0.02, 2.55, 48.15], [-0.44, 4.11, 47.9], [-7.83, 8.23, 47.38], [2.94, 4.21, 46.7], [-1.17, 1.4, 47.42], [0.29, 0.55, 46.73], [2.12, 5.67, 46.55], [-0.29, 4.51, 46.23], [-7.08, 9.29, 46.22], [-0.01, 7.37, 46.21], [-2.0, 2.29, 46.1], [-3.74, 12.09, 45.8], [0.66, 5.85, 45.7], [-1.05, 3.4, 45.16], [1.84, 2.6, 44.54], [-2.14, 4.27, 44.14], [0.16, 2.69, 44.15], [-4.13, 12.08, 44.06], [0.66, 5.97, 43.98], [2.63, 3.9, 43.68], [-4.78, 10.59, 43.42], [-7.63, 6.56, 43.04], [1.49, 4.94, 42.85], [-0.22, 2.53, 42.48], [-1.93, 2.29, 42.22], [0.66, 1.13, 41.91], [0.43, 4.01, 41.83], [0.18, 7.53, 41.74], [2.42, 5.87, 41.71], [1.87, 7.46, 41.32], [3.55, 5.01, 40.72], [-8.4, 7.44, 40.18], [0.84, 3.99, 40.15], [2.56, 3.79, 39.92], [0.05, 2.51, 39.64], [2.04, 7.72, 39.61], [4.32, 6.1, 39.61], [-2.23, 4.12, 39.59], [0.28, 5.41, 39.3], [-6.01, 8.83, 39.07], [-1.56, 2.61, 39.04], [1.27, 6.62, 38.51], [-4.98, 12.3, 37.91], [0.14, 7.49, 37.51], [2.46, 5.92, 37.49], [-6.41, 8.85, 37.39], [-1.62, 2.74, 37.31], [0.35, 0.68, 37.0], [-7.06, 7.37, 36.75], [-5.35, 9.78, 36.37], [-0.79, 1.72, 36.18], [2.06, 5.76, 35.81], [0.35, 5.52, 35.55], [2.94, 4.37, 35.27], [2.73, 7.24, 35.14], [-2.11, 4.3, 35.07], [0.14, 2.64, 35.05], [-0.42, 4.22, 34.67], [1.27, 1.78, 34.05], [-6.08, 10.71, 33.56], [3.1, 7.26, 33.44], [0.29, 0.61, 33.17], [2.34, 5.75, 33.0], [-0.2, 4.44, 32.99], [-7.02, 9.36, 33.01], [-0.08, 7.26, 32.71], [-1.95, 2.15, 32.46], [-3.72, 12.07, 32.3], [0.74, 5.77, 32.45], [-0.95, 3.42, 31.81], [-7.14, 9.14, 31.32], [-2.3, 4.19, 31.08], [0.33, 2.98, 30.73], [-4.24, 12.05, 30.65], [0.59, 5.9, 30.69], [2.61, 3.97, 30.37], [-4.81, 10.56, 30.0], [1.03, 4.46, 29.81]], "largest_force_eV_per_A": 0.052}, "notes_on_the_results": {"warnings": ["Alone, the slab of Si₃N₄ has states deep in its gap, as a face that isn't fully reconstructed does. Its bare levels, the dipole and the work may therefore be far from a real surface's, and so may the line-up where the crystals hardly bond.", "The joined cell has next to no gap in r²SCAN, so the offsets depend on how the states there are filled.", "The joined cell has rearranged, moving an atom of Sc in ScAuSn by 2.2 Å, and another search could end elsewhere.", "The crystals have begun to react or mix, and the values include that. These atoms have lost at least half of their shortest bonds to their own crystal, and are bonded to the other: 1 Sc of ScAuSn (from Au to N)."]}, "run_times": ["structure search with the learned potential PET-MAD and D3 (258 atoms): 1,130 s on 16 vCPUs (Intel Xeon).", "r²SCAN+rVV10 potentials and edges of a bulk crystal in our DFT code, 2 runs (3 to 28 atoms): 4 to 8 s each on 16 vCPUs (AMD EPYC).", "HSE06 band edges of a bulk crystal in our DFT code, 2 runs (3 to 28 atoms): 10 to 12 s each on 16 vCPUs (AMD EPYC).", "r²SCAN+rVV10 relaxation of a slab in our DFT code, 5 runs (90 to 258 atoms): 113 to 1,651 s each on 16 vCPUs (AMD EPYC).", "r²SCAN+rVV10 single point of a slab in our DFT code, 5 runs (90 to 258 atoms): 36 to 627 s each on 16 vCPUs (AMD EPYC, Intel Xeon)."]}